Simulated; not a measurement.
{"series": "Adsorption of compounds of S on TiN(111), with a full layer of NH in the places of the next N", "what_changes": "the ligands", "about": "These values are gathered from the members' own records, and the series may have further members that aren't given here. A pair of members is compared in the methods that have both. The methods disagree on it if two put it in opposite orders, each by more than any stated margin, and it's otherwise too close to tell if one is within that margin. Signs are counted likewise. A percentage is null where the mean size is within the margin. Agreement between methods doesn't show that they're right.", "quantities": [{"quantity": "adsorption energy, in eV", "methods_and_checks": ["Plane-wave PAW DFT, with one adsorbate in a periodic slab's cell. A learned potential proposed the poses, r²SCAN+rVV10 relaxed the best, and the other functionals took its lowest structure, which they relaxed again on metals and left as it was elsewhere, so another form may be lower in them. Each value is for the lowest structure found in which the adsorbate stays whole, counted from the clean slab and the free adsorbate, and is negative for binding. A member that reacted in every start, or in effect in its lowest structure, is missing. Reactions weren't searched for and no barrier was calculated, so a member with no remark on a lower product may be only metastable too. Members can also differ in their cell, as each one's coverage shows, and unlike surfaces in their slab's thickness and in how fully they're ended."], "members": [{"member": "SOCl2", "note": "1.1 per nm²; O bonded to the surface's Ti at 1.89 Å, hydrogen-bonded, with 3 Ti–N bonds of the slab opened; the search also met a lower product of a reaction, at -1.93 eV in r²SCAN+rVV10; its class is unchecked against measurements", "r²SCAN+rVV10": -1.89, "rev-vdW-DF2": -1.49, "vdW-DF2": -2.32}, {"member": "SF4", "note": "1.1 per nm²; hydrogen-bonded; its class is unchecked against measurements", "r²SCAN+rVV10": -0.41, "rev-vdW-DF2": -0.38, "vdW-DF2": -0.52}, {"member": "SF6", "note": "1.1 per nm²; no bond to the surface; the search also met a lower product of a reaction, at -3.07 eV in r²SCAN+rVV10; its class is unchecked against measurements; its own record has a doubt", "r²SCAN+rVV10": -0.27}], "agreement": {"margin": 0.05, "all methods": {"on_each_member's_sign": {"agree": 2, "disagree": 0}, "on_each_pair's_order": {"agree": 1, "disagree": 0}}, "rev-vdW-DF2 against r²SCAN+rVV10": {"on_each_member's_sign": {"agree": 2, "disagree": 0}, "on_each_pair's_order": {"agree": 1, "disagree": 0}, "mean_difference": 0.215, "mean_absolute_difference_as_percent_of_the_mean_size": 18.7, "mean_absolute_difference_in_changes_between_members_as_percent_of_their_mean_size": 25.0}, "vdW-DF2 against r²SCAN+rVV10": {"on_each_member's_sign": {"agree": 2, "disagree": 0}, "on_each_pair's_order": {"agree": 1, "disagree": 0}, "mean_difference": -0.27, "mean_absolute_difference_as_percent_of_the_mean_size": 23.5, "mean_absolute_difference_in_changes_between_members_as_percent_of_their_mean_size": 21.6}}}]}